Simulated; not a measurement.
{"material": "I4/mmm WSi₂(101) on P-3m1 SbTe(0001)", "family": "metals on semiconductors and insulators", "design": {"substrate": "SbTe", "film": "WSi2", "fit": 1}, "method": "Our DFT code. r²SCAN+rVV10 with PAW at 480 eV and a dipole correction, on two stoichiometric slabs that meet at one interface, in vacuum. A metal's slab is about 12 Å thick, and another's about 18 to 22 Å, or less in the densest crystals. The learned potential PET-MAD, with D3, thins the strained film, relaxes each slab's far face, and searches the placings of a few stored endings. It moves a magnetic metal, and some other magnets, only as a whole, and those thin as a usual metal does. For up to three pairs of endings, DFT then relaxes up to 6 Å on each side of the interface, with the rest of the film rigid, and the same atoms of each slab alone. The values are those of the pair with the highest work of separation less the cost of its two cuts, which is the potential's less what the bare slabs gain in DFT. Band edges are the unstrained bulk crystals' in HSE06, plus spin–orbit shifts from r²SCAN in VASP where an element is as heavy as Cu (in a magnet, only with Se, Br, Te or I). They are lined up by the atoms' potentials in each slab's middle, and followed to the interface along any field there. Where a metal's carriers enter r²SCAN's own bands, they are read just behind the relaxed atoms. The crystals were relaxed once beforehand in VASP's r²SCAN+rVV10, and PET-MAD ranked their faces.", "check_against_measurements": {"summary": "The barriers were compared with published measurements on 249 pairs, whatever face was measured and with a pair's two barriers related by its measured gap, and were 0.45 eV off for electrons and 0.53 for holes (root mean square), with the largest misses on wide gaps. Their differences between two substrates under one metal beat predicting none, though for electrons only narrowly without the gaps of over 5 eV, but those between two metals on one substrate didn't: they were 0.44 eV off against 0.38, though 70% of those measured at 0.2 eV or more had the right sign. The works were compared with those of 62 pairs, mostly from liquid drops on ceramics or glass and then raised by 28% (the median by which the solid metals' calculated surface energies exceed their liquids' measured surface tensions), and were 0.76 J/m² too high on average, most of all on nitrides, SiC and diamond, and their differences were worse than predicting none (1.04 against 0.54 J/m²). The dipole is unchecked. Where two metals' barriers were calculated to differ by 0.65 eV or more, the measured difference was typically a third of that, so a ranking of metals is the calculation's, and may not hold in real contacts. The 25 electron barriers that were calculated at 0.6 eV or less, with 1.5 eV or more for holes, were 0.5 eV too low on average. About a fifth of the library was added after this comparison: most of its magnets, ordered alloys and semimetals, every crystal of over 24 atoms, and those with Pr, Nd or a noble gas. Eleven electron barriers with those metals, seven of them Cr's, were then 0.77 eV off, or 0.43 without Cr on BN, which was 2.2 eV too low. Three more were stopped unfinished.", "properties": {"electron barrier": {"bar": "missed, with an error in a change of substrate of 0.63 eV, against a bar of 0.40 and 1.31 for predicting no change", "least_change_taken_as_resolved": "0.65 eV"}, "hole barrier": {"bar": "missed, with an error in a change of substrate of 0.80 eV, against a bar of 0.40 and 1.71 for predicting no change", "least_change_taken_as_resolved": "0.8 eV"}}, "failed": {"a barrier's change between two metals on one substrate": "an error of 0.44 eV, against a bar of 0.40 and 0.38 for predicting no change", "work of separation": "an error in a change of 1.04 J/m², against a bar of 0.45 and 0.54 for predicting no change"}}, "known_limit": "Against measurements of liquid metals on crystals with a gap, this method's works of separation did worse than predicting no change. They are those of ideal, clean faces, and can be many times the measured ones, above all on diamond, SiC and nitrides.", "no_result": "The band edges of bulk SbTe couldn't be calculated, so no DFT was run on the interface. The electrons did not reach self-consistency.", "run_times": ["r²SCAN+rVV10 potentials and edges of a bulk crystal in our DFT code (12 atoms): 6 s on 16 vCPUs (AMD EPYC).", "HSE06 band edges of a bulk crystal in our DFT code (12 atoms): 38 s on 16 vCPUs (AMD EPYC).", "a step, with no result: 763 s on 16 vCPUs (AMD EPYC).", "structure search with the learned potential PET-MAD and D3 (204 atoms): 348 s on 16 vCPUs (AMD EPYC)."]}